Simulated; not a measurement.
{"material": "Pmmn RuB₂(001) on R-3 BaSnF₆(11-20)", "family": "metals on semiconductors and insulators", "design": {"substrate": "BaSnF6", "film": "RuB2", "fit": 1}, "method": "One abrupt interface between two stoichiometric slabs in vacuum, at 0 K, with the film strained to the substrate. Indices are on the axes of each space group's standard setting. Each crystal was relaxed beforehand in r²SCAN+rVV10 in VASP. The learned potential PET-MAD ranked its faces and endings, and with D3 chose the arrangement, and but for magnetic metals and some other magnets set the film's thinning and inner displacements and each slab's far face, which DFT holds as they are. r²SCAN+rVV10 in our DFT code (PAW, 480 eV, dipole correction) relaxed up to 6 Å on each side of the interface, and the same atoms of each slab alone, for up to three pairs of endings. The values are those of the pair with the highest work of separation less the cost of its two cuts, which is the potential's less what the bare slabs gain in DFT. Band edges are those of the unstrained bulk crystals in HSE06, plus any spin–orbit shift from r²SCAN in VASP, lined up by the atoms' potentials in each slab's middle, and followed to the interface along any field there.", "check_against_measurements": {"summary": "The barriers were compared with published measurements on 249 pairs, whatever face was measured and with a pair's two barriers related by its measured gap, and were 0.45 eV off for electrons and 0.53 for holes (root mean square), with the largest misses on wide gaps. Their differences between two substrates under one metal beat predicting none, though for electrons only narrowly without the gaps of over 5 eV, but those between two metals on one substrate didn't: they were 0.44 eV off against 0.38, though 70% of those measured at 0.2 eV or more had the right sign. The works were compared with those of 62 pairs, mostly from liquid drops on ceramics or glass and then raised by 28% (the median by which the solid metals' calculated surface energies exceed their liquids' measured surface tensions), and were 0.76 J/m² too high on average, most of all on nitrides, SiC and diamond, and their differences were worse than predicting none (1.04 against 0.54 J/m²). The dipole is unchecked. Where two metals' barriers were calculated to differ by 0.65 eV or more, the measured difference was typically a third of that, so a ranking of metals is the calculation's, and may not hold in real contacts. The 25 electron barriers that were calculated at 0.6 eV or less, with 1.5 eV or more for holes, were 0.5 eV too low on average. About a fifth of the library was added after this comparison: most of its magnets, ordered alloys and semimetals, every crystal of over 24 atoms, and those with Pr, Nd or a noble gas. Eleven electron barriers with those metals, seven of them Cr's, were then 0.77 eV off, or 0.43 without Cr on BN, which was 2.2 eV too low. Three more were stopped unfinished.", "properties": {"electron barrier": {"bar": "missed, with an error in a change of substrate of 0.63 eV, against a bar of 0.40 and 1.31 for predicting no change", "least_change_taken_as_resolved": "0.65 eV"}, "hole barrier": {"bar": "missed, with an error in a change of substrate of 0.80 eV, against a bar of 0.40 and 1.71 for predicting no change", "least_change_taken_as_resolved": "0.8 eV"}}, "failed": {"a barrier's change between two metals on one substrate": "an error of 0.44 eV, against a bar of 0.40 and 0.38 for predicting no change", "work of separation": "an error in a change of 1.04 J/m², against a bar of 0.45 and 0.54 for predicting no change"}}, "known_limit": "Against measurements of liquid metals on crystals with a gap, this method's works of separation did worse than predicting no change. They are those of ideal, clean faces, and can be many times the measured ones, above all on diamond, SiC and nitrides.", "warnings": ["Nothing tests how far the two crystals would react in time, or whether this interface could be grown. Other faces, endings or oxygen contents can give very different values."], "caution": "Some of these results are doubtful; see the notes after them.", "substrate": {"formula": "BaSnF6", "space_group": "R-3", "lattice_lengths_A": [7.32, 7.32, 7.318], "face": "(11-20)", "cells_in_the_ending": 1, "outer_planes_before_relaxing": "F, F at 0.4 Å, F at 1.1 Å, BaSn at 1.5 Å", "on_the_relaxed_bare_face": "each element's outermost atom lies at a depth of 0.0 Å for F, 1.4 Å for Sn and 1.6 Å for Ba", "hse06_gap_eV": 7.75, "r2scan_rvv10_gap_without_spin_orbit_coupling_eV": 6.27, "spin_orbit_coupling_included": true, "bare_ionisation_energy_eV": 11.16, "bare_electron_affinity_eV": 3.41}, "film": {"formula": "RuB2", "space_group": "Pmmn", "lattice_lengths_A": [2.861, 4.645, 4.038], "face": "(001)", "cells_in_the_ending": 1, "outer_planes_before_relaxing": "Ru, B₂ at 0.8 Å, B₂ at 2.0 Å, Ru at 2.8 Å", "on_the_relaxed_bare_face": "each element's outermost atom lies at a depth of 0.0 Å for Ru and 0.7 Å for B", "note": "The lattice lengths are the unstrained crystal's, and the bare levels the strained film's.", "bare_work_function_eV": 3.71}, "fit": "7 cells of RuB₂(001) on 3 of BaSnF₆(11-20), with [2-10] along [0001], in 92.8 Å² and 246 atoms; the film is strained by +3.2% and −3.3% in the plane and +0.1% along its normal", "values": {"electron_barrier_eV": 0.33, "hole_barrier_eV": 7.43, "work_of_separation_J_per_m2": 0.55, "shortest_distance_across_A": 2.27, "interface_dipole_eV": -0.03}, "standard_errors": {"electron_barrier_eV": 0.2, "hole_barrier_eV": 0.2, "interface_dipole_eV": 0.2}, "definitions": {"electron_barrier_eV": "The substrate's conduction edge less the Fermi level.", "hole_barrier_eV": "The Fermi level less the substrate's valence edge.", "work_of_separation_J_per_m2": "The energy to part the interface into two relaxed slabs, with the film still strained.", "shortest_distance_across_A": "The shortest distance between an atom of the substrate and one of the film.", "interface_dipole_eV": "How far joining raises the film's levels against the substrate's, from where a common vacuum level puts them.", "standard_errors": "Rough allowances for tied endings, a field in a slab, charge in r²SCAN's bands or a semimetal's gap on the k-mesh. They aren't statistical, and leave out the method's own error."}, "search": ["the learned potential PET-MAD, with D3's dispersion, relaxed 32 placings, and has a work of separation of 0.93 J/m² for this one", "BaSnF₆ ends, before relaxing and in one cell of its face, in F, F at 0.4 Å, F at 1.1 Å, BaSn at 1.5 Å", "RuB₂ ends, before relaxing and in one cell of its face, in Ru, B₂ at 0.8 Å, B₂ at 2.0 Å, Ru at 2.8 Å"], "other_endings": [], "bonding": "shortest distance across 2.27 Å (Ru–F, the film's atom first); contacts within 1.17 times their covalent radii and 0.7 Å of both atoms' shortest: Ru–F 4.3 per nm² at 2.27–2.34 Å, Ru–Ba 1.1 per nm² at 3.60 Å", "structure": {"cell_A": [[3.659, 6.338, 0.0], [-10.981, 6.338, 0.0], [0.0, 0.0, 43.2]], "symbols": "F F F Ba Sn F F F F F F Ba Sn F F F F F F Ba Sn F F F F F F Ba Sn F F F F F F Ba Sn F F F F F F Ba Sn F F F F F F Ba Sn F F F F F F Ba Sn F F F F F F Ba Sn F F F F F F Ba Sn F F F F F F Ba Sn F F F F F F Ba Sn F F F F F F Ba Sn F F F F F F Ba Sn F F F F F F Ba Sn F F F Ru B B B B Ru Ru B B B B Ru Ru B B B B Ru Ru B B B B Ru Ru B B B B Ru Ru B B B B Ru Ru B B B B Ru Ru B B B B Ru Ru B B B B Ru Ru B B B B Ru Ru B B B B Ru Ru B B B B Ru Ru B B B B Ru Ru B B B B Ru Ru B B B B Ru Ru B B B B Ru Ru B B B B Ru Ru B B B B Ru Ru B B B B Ru Ru B B B B Ru Ru B B B B Ru", "substrate_atoms": 120, "positions_from_the_learned_potential_A": [[-5.25, 8.47, 6.52], [-6.45, 3.86, 6.83], [-5.06, 11.33, 7.51], [-6.08, 6.33, 8.09], [-4.3, 9.52, 7.87], [-3.48, 7.75, 8.31], [-5.79, 9.0, 9.08], [-3.37, 10.38, 9.43], [-9.48, 5.48, 10.19], [-2.09, 6.84, 10.61], [-4.34, 8.13, 11.26], [-1.84, 9.51, 11.63], [-8.54, 6.33, 11.71], [-4.2, 10.86, 12.11], [-6.46, 12.16, 12.78], [-2.71, 7.21, 13.2], [-5.22, 8.63, 13.85], [-6.36, 3.68, 14.27], [-8.61, 4.98, 14.94], [-6.1, 6.34, 15.35], [-4.27, 9.51, 15.35], [-3.59, 7.69, 15.77], [-5.85, 8.99, 16.44], [-6.98, 4.04, 16.86], [-5.83, 11.8, 17.51], [-2.09, 6.85, 17.93], [-4.34, 8.15, 18.6], [-5.49, 3.18, 18.89], [-8.54, 6.34, 18.99], [-7.86, 4.54, 19.47], [-6.44, 12.12, 20.11], [-2.75, 7.25, 20.52], [-5.25, 8.7, 21.29], [-6.4, 3.8, 21.63], [-8.67, 5.05, 22.56], [-6.08, 6.39, 22.58], [-4.25, 9.56, 22.74], [-3.46, 7.8, 23.2], [-5.73, 8.95, 23.92], [-6.84, 4.07, 24.19], [0.85, 2.13, 6.52], [-7.67, 10.2, 6.83], [1.04, 4.99, 7.51], [-7.3, 12.66, 8.09], [1.8, 3.18, 7.87], [-8.36, 7.75, 8.31], [0.31, 2.67, 9.08], [-8.25, 10.38, 9.43], [0.28, 5.48, 10.19], [-6.97, 6.84, 10.61], [-9.22, 8.13, 11.26], [-6.72, 9.51, 11.63], [1.22, 6.33, 11.71], [1.9, 4.52, 12.11], [-0.36, 5.83, 12.78], [-7.59, 7.21, 13.2], [0.88, 2.3, 13.85], [-7.58, 10.02, 14.27], [1.15, 4.98, 14.94], [3.66, 6.34, 15.35], [1.83, 3.17, 15.35], [-8.47, 7.69, 15.77], [0.26, 2.66, 16.44], [-8.2, 10.38, 16.86], [0.27, 5.47, 17.51], [-6.97, 6.85, 17.93], [-9.22, 8.15, 18.6], [-6.72, 9.5, 18.89], [1.22, 6.34, 18.97], [1.92, 4.57, 19.52], [-0.36, 5.89, 20.09], [-7.62, 7.16, 20.56], [1.01, 2.06, 21.38], [-7.66, 9.91, 21.96], [0.91, 4.79, 22.28], [3.48, 6.2, 22.49], [1.67, 3.06, 22.94], [-8.27, 7.83, 23.72], [0.16, 2.2, 23.86], [2.22, 4.36, 24.34], [-0.37, 8.47, 6.52], [-1.57, 3.86, 6.83], [-3.84, 4.99, 7.51], [-1.2, 6.33, 8.09], [-3.08, 3.18, 7.87], [-2.26, 1.41, 8.31], [-4.57, 2.67, 9.08], [-2.15, 4.04, 9.43], [-4.6, 5.48, 10.19], [2.79, 6.84, 10.61], [0.54, 8.13, 11.26], [-0.62, 3.17, 11.63], [-3.66, 6.33, 11.71], [-2.98, 4.52, 12.11], [-5.24, 5.83, 12.78], [-1.49, 0.87, 13.2], [-0.34, 8.63, 13.85], [-1.48, 3.68, 14.27], [-3.73, 4.98, 14.94], [-1.22, 6.34, 15.35], [-3.05, 3.17, 15.35], [1.29, 7.69, 15.77], [-0.97, 8.99, 16.44], [-2.1, 4.04, 16.86], [-4.61, 5.47, 17.51], [-0.87, 0.51, 17.93], [-3.12, 1.81, 18.6], [-0.61, 3.17, 18.87], [-3.66, 6.35, 18.98], [-2.99, 4.56, 19.48], [-5.2, 5.87, 20.15], [2.1, 7.22, 20.53], [-4.03, 2.45, 21.35], [-1.38, 3.58, 21.44], [-3.57, 5.07, 22.46], [-1.17, 6.49, 22.52], [-2.82, 3.24, 22.7], [1.29, 7.69, 23.16], [-4.22, 2.98, 24.06], [-1.56, 4.23, 23.92], [0.71, 2.94, 36.68], [-8.46, 8.28, 36.03], [1.52, 4.85, 36.04], [1.02, 2.05, 34.86], [0.4, 3.83, 34.86], [-8.18, 7.47, 33.99], [0.71, 2.94, 32.8], [-8.48, 8.34, 31.96], [1.54, 4.79, 31.96], [1.02, 2.07, 30.83], [0.41, 3.81, 30.83], [-8.18, 7.47, 30.0], [0.72, 2.95, 28.81], [-8.47, 8.35, 27.92], [1.55, 4.77, 27.93], [1.01, 2.14, 26.78], [0.41, 3.75, 26.77], [-8.17, 7.48, 26.06], [-7.65, 10.18, 36.68], [-5.84, 9.18, 36.03], [-6.85, 12.09, 36.04], [-7.34, 9.29, 34.86], [-7.96, 11.08, 34.86], [-5.56, 8.37, 33.99], [-7.65, 10.19, 32.8], [-5.87, 9.24, 31.96], [-6.83, 12.03, 31.96], [-7.35, 9.32, 30.83], [-7.96, 11.05, 30.83], [-5.57, 8.37, 30.0], [-7.64, 10.18, 28.81], [-5.86, 9.25, 27.93], [-6.8, 12.02, 27.94], [-7.36, 9.38, 26.77], [-7.89, 11.02, 26.82], [-5.56, 8.39, 26.08], [-1.9, 2.03, 36.68], [-0.09, 1.03, 36.03], [-1.1, 3.94, 36.04], [-1.59, 1.14, 34.86], [-2.21, 2.93, 34.86], [-10.79, 6.56, 33.99], [-1.9, 2.04, 32.8], [-0.11, 1.09, 31.96], [-1.07, 3.88, 31.96], [-1.6, 1.17, 30.83], [-2.2, 2.9, 30.83], [-10.79, 6.56, 30.0], [-1.9, 2.04, 28.8], [-0.12, 1.13, 27.94], [-1.08, 3.88, 27.92], [-1.63, 1.21, 26.77], [-2.19, 2.84, 26.77], [-10.78, 6.59, 26.11], [-3.47, 6.56, 36.68], [-1.66, 5.56, 36.03], [-2.67, 8.47, 36.04], [-3.16, 5.67, 34.86], [-3.78, 7.46, 34.86], [-1.38, 4.75, 33.99], [-3.47, 6.56, 32.8], [-1.68, 5.62, 31.96], [-2.64, 8.41, 31.96], [-3.17, 5.7, 30.83], [-3.77, 7.43, 30.83], [-1.38, 4.75, 30.0], [-3.47, 6.56, 28.8], [-1.67, 5.63, 27.92], [-2.64, 8.39, 27.94], [-3.19, 5.73, 26.77], [-3.75, 7.39, 26.78], [-1.39, 4.73, 26.07], [-0.86, 7.47, 36.68], [0.95, 6.46, 36.03], [-3.71, 3.04, 36.04], [-0.55, 6.57, 34.86], [-1.17, 8.36, 34.86], [1.23, 5.66, 33.99], [-0.86, 7.47, 32.8], [0.93, 6.53, 31.96], [-3.69, 2.98, 31.96], [-0.55, 6.6, 30.83], [-1.16, 8.34, 30.83], [1.23, 5.66, 29.99], [-0.85, 7.45, 28.8], [0.92, 6.54, 27.91], [-3.69, 2.97, 27.93], [-0.56, 6.63, 26.73], [-1.16, 8.27, 26.79], [1.27, 5.62, 26.07], [-6.08, 5.66, 36.68], [-4.27, 4.65, 36.03], [-5.28, 7.56, 36.04], [-5.78, 4.76, 34.86], [-6.39, 6.55, 34.86], [-3.99, 3.85, 33.99], [-6.08, 5.66, 32.8], [-4.3, 4.71, 31.96], [-5.26, 7.51, 31.96], [-5.78, 4.79, 30.83], [-6.39, 6.53, 30.83], [-3.99, 3.85, 30.0], [-6.08, 5.67, 28.8], [-4.29, 4.73, 27.94], [-5.26, 7.5, 27.92], [-5.78, 4.85, 26.8], [-6.35, 6.48, 26.73], [-4.01, 3.83, 26.09], [-5.04, 11.09, 36.68], [-3.23, 10.09, 36.03], [-7.89, 6.66, 36.04], [-4.73, 10.2, 34.86], [-9.01, 5.64, 34.86], [-2.95, 9.28, 33.99], [-5.04, 11.09, 32.8], [-3.25, 10.15, 31.96], [-7.87, 6.6, 31.96], [-4.74, 10.22, 30.83], [-9.0, 5.62, 30.83], [-2.95, 9.28, 30.0], [-5.03, 11.1, 28.8], [-3.25, 10.16, 27.94], [-7.86, 6.6, 27.91], [-4.76, 10.28, 26.78], [-8.96, 5.58, 26.75], [-2.95, 9.3, 26.1]], "relaxed_positions_A": [[-5.25, 8.47, 6.52], [-6.45, 3.86, 6.83], [-5.06, 11.33, 7.51], [-6.08, 6.33, 8.09], [-4.3, 9.52, 7.87], [-3.48, 7.75, 8.31], [-5.79, 9.0, 9.08], [-3.37, 10.38, 9.43], [-9.48, 5.48, 10.19], [-2.09, 6.84, 10.61], [-4.34, 8.13, 11.26], [-1.84, 9.51, 11.63], [-8.54, 6.33, 11.71], [-4.2, 10.86, 12.11], [-6.46, 12.16, 12.78], [-2.71, 7.21, 13.2], [-5.22, 8.63, 13.85], [-6.36, 3.68, 14.27], [-8.61, 4.98, 14.94], [-6.1, 6.34, 15.35], [-4.27, 9.51, 15.35], [-3.59, 7.69, 15.77], [-5.85, 8.99, 16.44], [-6.98, 4.04, 16.86], [-5.83, 11.8, 17.51], [-2.09, 6.85, 17.93], [-4.34, 8.15, 18.6], [-5.48, 3.19, 19.02], [-8.54, 6.33, 19.02], [-7.87, 4.52, 19.42], [-6.46, 12.1, 20.09], [-2.71, 7.26, 20.5], [-5.25, 8.66, 21.23], [-6.4, 3.76, 21.56], [-8.66, 5.03, 22.43], [-6.06, 6.35, 22.78], [-4.27, 9.55, 22.69], [-3.51, 7.77, 23.12], [-5.77, 8.95, 23.85], [-6.85, 4.06, 24.11], [0.85, 2.13, 6.52], [-7.67, 10.2, 6.83], [1.04, 4.99, 7.51], [-7.3, 12.66, 8.09], [1.8, 3.18, 7.87], [-8.36, 7.75, 8.31], [0.31, 2.67, 9.08], [-8.25, 10.38, 9.43], [0.28, 5.48, 10.19], [-6.97, 6.84, 10.61], [-9.22, 8.13, 11.26], [-6.72, 9.51, 11.63], [1.22, 6.33, 11.71], [1.9, 4.52, 12.11], [-0.36, 5.83, 12.78], [-7.59, 7.21, 13.2], [0.88, 2.3, 13.85], [-7.58, 10.02, 14.27], [1.15, 4.98, 14.94], [3.66, 6.34, 15.35], [1.83, 3.17, 15.35], [-8.47, 7.69, 15.77], [0.26, 2.66, 16.44], [-8.2, 10.38, 16.86], [0.27, 5.47, 17.51], [-6.97, 6.85, 17.93], [-9.22, 8.15, 18.6], [-6.73, 9.49, 19.04], [1.21, 6.34, 19.0], [1.9, 4.54, 19.44], [-0.38, 5.9, 20.06], [-7.59, 7.14, 20.55], [0.99, 2.09, 21.22], [-7.67, 9.95, 21.77], [0.91, 4.82, 22.13], [3.53, 6.21, 22.57], [1.67, 3.09, 22.8], [-8.32, 7.81, 23.5], [0.13, 2.25, 23.69], [2.25, 4.38, 24.18], [-0.37, 8.47, 6.52], [-1.57, 3.86, 6.83], [-3.84, 4.99, 7.51], [-1.2, 6.33, 8.09], [-3.08, 3.18, 7.87], [-2.26, 1.41, 8.31], [-4.57, 2.67, 9.08], [-2.15, 4.04, 9.43], [-4.6, 5.48, 10.19], [2.79, 6.84, 10.61], [0.54, 8.13, 11.26], [-0.62, 3.17, 11.63], [-3.66, 6.33, 11.71], [-2.98, 4.52, 12.11], [-5.24, 5.83, 12.78], [-1.49, 0.87, 13.2], [-0.34, 8.63, 13.85], [-1.48, 3.68, 14.27], [-3.73, 4.98, 14.94], [-1.22, 6.34, 15.35], [-3.05, 3.17, 15.35], [1.29, 7.69, 15.77], [-0.97, 8.99, 16.44], [-2.1, 4.04, 16.86], [-4.61, 5.47, 17.51], [-0.87, 0.51, 17.93], [-3.12, 1.81, 18.6], [-0.58, 3.16, 18.98], [-3.66, 6.35, 19.01], [-2.98, 4.54, 19.43], [-5.2, 5.85, 20.15], [2.14, 7.2, 20.51], [-4.0, 2.43, 21.29], [-1.4, 3.59, 21.41], [-3.57, 5.06, 22.38], [-1.17, 6.52, 22.63], [-2.82, 3.22, 22.69], [1.29, 7.66, 23.1], [-4.28, 2.95, 23.97], [-1.58, 4.23, 23.89], [0.72, 2.94, 36.71], [-8.45, 8.28, 36.07], [1.52, 4.85, 36.07], [1.02, 2.05, 34.89], [0.41, 3.84, 34.89], [-8.18, 7.47, 34.03], [0.72, 2.95, 32.83], [-8.48, 8.34, 32.0], [1.54, 4.79, 32.0], [1.02, 2.08, 30.87], [0.41, 3.81, 30.87], [-8.18, 7.47, 30.03], [0.71, 2.95, 28.83], [-8.47, 8.36, 27.96], [1.54, 4.77, 27.96], [1.01, 2.14, 26.81], [0.43, 3.77, 26.8], [-8.18, 7.49, 26.11], [-7.65, 10.19, 36.71], [-5.84, 9.18, 36.07], [-6.85, 12.09, 36.07], [-7.34, 9.29, 34.89], [-7.96, 11.08, 34.89], [-5.56, 8.38, 34.03], [-7.65, 10.19, 32.83], [-5.86, 9.25, 32.0], [-6.82, 12.04, 32.0], [-7.35, 9.32, 30.87], [-7.95, 11.06, 30.87], [-5.56, 8.38, 30.03], [-7.65, 10.19, 28.83], [-5.87, 9.26, 27.96], [-6.81, 12.03, 27.98], [-7.37, 9.39, 26.8], [-7.91, 11.04, 26.84], [-5.56, 8.4, 26.11], [-1.9, 2.04, 36.71], [-0.09, 1.04, 36.07], [-1.1, 3.95, 36.07], [-1.59, 1.15, 34.89], [-2.21, 2.93, 34.89], [-10.79, 6.57, 34.03], [-1.9, 2.04, 32.83], [-0.11, 1.1, 32.0], [-1.07, 3.89, 32.0], [-1.59, 1.17, 30.87], [-2.2, 2.91, 30.87], [-10.79, 6.57, 30.03], [-1.91, 2.03, 28.82], [-0.12, 1.13, 27.98], [-1.07, 3.87, 27.96], [-1.62, 1.2, 26.79], [-2.19, 2.84, 26.8], [-10.78, 6.59, 26.14], [-3.47, 6.56, 36.71], [-1.66, 5.56, 36.07], [-2.66, 8.47, 36.07], [-3.16, 5.67, 34.89], [-3.78, 7.46, 34.89], [-1.38, 4.75, 34.03], [-3.47, 6.57, 32.83], [-1.68, 5.62, 32.0], [-2.64, 8.42, 32.0], [-3.16, 5.7, 30.87], [-3.77, 7.44, 30.87], [-1.37, 4.76, 30.03], [-3.47, 6.56, 28.81], [-1.68, 5.62, 27.95], [-2.65, 8.39, 27.98], [-3.19, 5.72, 26.78], [-3.76, 7.4, 26.79], [-1.4, 4.73, 26.1], [-0.85, 7.47, 36.71], [0.96, 6.47, 36.07], [-3.71, 3.04, 36.07], [-0.55, 6.58, 34.89], [-1.16, 8.36, 34.89], [1.24, 5.66, 34.03], [-0.85, 7.47, 32.83], [0.93, 6.53, 32.0], [-3.69, 2.98, 32.0], [-0.55, 6.6, 30.87], [-1.16, 8.34, 30.87], [1.24, 5.66, 30.03], [-0.86, 7.45, 28.81], [0.92, 6.53, 27.95], [-3.69, 2.96, 27.97], [-0.57, 6.62, 26.76], [-1.16, 8.28, 26.82], [1.27, 5.64, 26.09], [-6.08, 5.66, 36.71], [-4.27, 4.66, 36.07], [-5.28, 7.57, 36.07], [-5.77, 4.77, 34.89], [-6.39, 6.55, 34.89], [-3.99, 3.85, 34.03], [-6.08, 5.66, 32.83], [-4.29, 4.72, 32.0], [-5.26, 7.51, 32.0], [-5.78, 4.79, 30.87], [-6.38, 6.53, 30.87], [-3.99, 3.85, 30.03], [-6.08, 5.67, 28.81], [-4.29, 4.73, 27.98], [-5.26, 7.5, 27.96], [-5.79, 4.84, 26.81], [-6.36, 6.48, 26.75], [-4.02, 3.82, 26.13], [-5.04, 11.09, 36.71], [-3.23, 10.09, 36.07], [-7.89, 6.66, 36.07], [-4.73, 10.2, 34.89], [-9.01, 5.65, 34.89], [-2.95, 9.28, 34.03], [-5.04, 11.09, 32.83], [-3.25, 10.15, 32.0], [-7.87, 6.6, 32.0], [-4.73, 10.23, 30.87], [-9.0, 5.62, 30.87], [-2.94, 9.28, 30.03], [-5.03, 11.1, 28.82], [-3.25, 10.16, 27.98], [-7.86, 6.6, 27.95], [-4.76, 10.27, 26.81], [-8.97, 5.59, 26.78], [-2.95, 9.29, 26.13]], "largest_force_eV_per_A": 0.066}, "notes_on_the_results": {"warnings": ["The Fermi level has reached r²SCAN's own conduction band, whose carriers hold it back, so the barriers are less sure. The edges are read just behind the relaxed atoms."]}, "run_times": ["structure search with the learned potential PET-MAD and D3 (246 atoms): 888 s on 16 vCPUs (AMD EPYC).", "r²SCAN+rVV10 potentials and edges of a bulk crystal in our DFT code (8 atoms): 6 s on 16 vCPUs (AMD EPYC).", "HSE06 band edges of a bulk crystal in our DFT code (8 atoms): 8 s on 16 vCPUs (AMD EPYC).", "r²SCAN+rVV10 relaxation of a slab in our DFT code, 3 runs (120 to 246 atoms): 67 to 609 s each on 16 vCPUs (AMD EPYC).", "r²SCAN+rVV10 single point of a slab in our DFT code (246 atoms): 385 s on 60 vCPUs (Intel Xeon).", "r²SCAN+rVV10 single point of a slab in our DFT code, 2 runs (120 to 126 atoms): 49 to 170 s each on 16 vCPUs (AMD EPYC)."]}